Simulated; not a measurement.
{"series": "Reactions with In(CH3)3 in the gas: exchange of ligands, by its In–CH3, at a precursor's F", "what_changes": "the precursor, which may be a fragment of one or the product of its earlier exchanges, and may never have been made", "about": "These values are gathered from the members' own records, and the series may have further members that aren't given here. A pair of members is compared in the methods that have both. The methods disagree on it if two put it in opposite orders, each by more than any stated margin, and it's otherwise too close to tell if one is within that margin. Signs are counted likewise. A percentage is null where the mean size is within the margin. Agreement between methods doesn't show that they're right.", "quantities": [{"quantity": "the reaction's enthalpy at 298 K, in kJ/mol", "methods_and_checks": ["Single points in def2-TZVPD in PySCF, on ωB97X-D3(BJ) structures (or in a few cases ωB97X-V's) that the learned potential OrbMol-v2 proposed, with harmonic thermal terms. Each is one reaction of free molecules in the gas, which was listed by rule, and the pair may react faster in another way. Against measurements on small molecules, ωB97M-V missed three of our five marks. Its reaction enthalpies are off by 7 kJ/mol on average (8%) in 27 cases with no transition metal, which passed, and by 20 (24%) in 14 with one, which missed. Its 16 rates of abstraction are off threefold on average, which passed. Its 12 other rates are off twentyfold, and their changes between like cases by 106%, which missed. The worst are its only two of transition metals: Ti(NMe2)4 with NH3 is ten million times too slow, for no known reason, and Fe(CO)4 with H2, which changes spin, 20,000 times too fast. Its 20 activation energies are off by 7 kJ/mol (42%), which missed. In that order CCSD(T), which lacks that Ti case, is off by 6%, 16%, elevenfold, eightfold and 21%. Four more cases have no calculated rate. Nearly all the rates are of silanes and germanes, and none is of Mo, W, Ru, Rh or Ir, nor of an exchange between centres, a silylation, an addition to an oxo or a transfer of O."], "members": [{"member": "AlF3 + In(CH3)3 → Al(CH3)F2 + In(CH3)2F", "note": "Its own record has doubts.", "ωB97M-V": 41.7, "PW6B95-D3(BJ)": 38.8, "PBE0-D3(BJ)": 39.2, "r²SCAN-D4": 37.8}, {"member": "GaF3 + In(CH3)3 → Ga(CH3)F2 + In(CH3)2F", "note": "Its own record has doubts.", "ωB97M-V": -62.7, "PW6B95-D3(BJ)": -65.9, "PBE0-D3(BJ)": -63.3, "r²SCAN-D4": -66.8}, {"member": "HfF4 + In(CH3)3 → Hf(CH3)F3 + In(CH3)2F", "ωB97M-V": 93.1, "PW6B95-D3(BJ)": 89.5, "PBE0-D3(BJ)": 91.0, "r²SCAN-D4": 89.5}, {"member": "InF3 + In(CH3)3 → In(CH3)F2 + In(CH3)2F", "note": "Its own record has doubts.", "ωB97M-V": -86.1, "PW6B95-D3(BJ)": -91.3, "PBE0-D3(BJ)": -88.4, "r²SCAN-D4": -90.7}, {"member": "IrF6 + In(CH3)3 → Ir(CH3)F5 + In(CH3)2F (IrF6 as a quartet) (Ir(CH3)F5 as a quartet)", "note": "Its own record has doubts.", "ωB97M-V": -123.8, "PW6B95-D3(BJ)": -122.3, "PBE0-D3(BJ)": -115.8, "r²SCAN-D4": -109.6}, {"member": "MoF6 + In(CH3)3 → Mo(CH3)F5 + In(CH3)2F", "note": "Its own record has doubts.", "ωB97M-V": 2.0, "PW6B95-D3(BJ)": -3.1, "PBE0-D3(BJ)": 5.8, "r²SCAN-D4": 17.3}, {"member": "NbF5 + In(CH3)3 → Nb(CH3)F4 + In(CH3)2F", "note": "Its own record has doubts.", "ωB97M-V": 38.8, "PW6B95-D3(BJ)": 33.9, "PBE0-D3(BJ)": 37.9, "r²SCAN-D4": 39.9}, {"member": "TaF5 + In(CH3)3 → Ta(CH3)F4 + In(CH3)2F", "note": "Its own record has doubts.", "ωB97M-V": 45.5, "PW6B95-D3(BJ)": 40.9, "PBE0-D3(BJ)": 43.6, "r²SCAN-D4": 44.2}, {"member": "TiF4 + In(CH3)3 → Ti(CH3)F3 + In(CH3)2F", "note": "Its own record has doubts.", "ωB97M-V": 65.6, "PW6B95-D3(BJ)": 62.8, "PBE0-D3(BJ)": 68.0, "r²SCAN-D4": 69.6}, {"member": "WF6 + In(CH3)3 → W(CH3)F5 + In(CH3)2F", "ωB97M-V": 52.4, "PW6B95-D3(BJ)": 48.2, "PBE0-D3(BJ)": 52.4, "r²SCAN-D4": 56.1}, {"member": "WOF4 + In(CH3)3 → WO(CH3)F3 + In(CH3)2F", "ωB97M-V": 16.0, "PW6B95-D3(BJ)": 12.9, "PBE0-D3(BJ)": 15.6, "r²SCAN-D4": 18.9}], "agreement": {"margin": 4.0, "all methods": {"on_each_member's_sign": {"agree": 10, "disagree": 0, "too_close_to_tell": 1}, "on_each_pair's_order": {"agree": 52, "disagree": 0, "too_close_to_tell": 3}}, "PW6B95-D3(BJ) against ωB97M-V": {"on_each_member's_sign": {"agree": 10, "disagree": 0, "too_close_to_tell": 1}, "on_each_pair's_order": {"agree": 53, "disagree": 0, "too_close_to_tell": 2}, "mean_difference": -3.46, "mean_absolute_difference_as_percent_of_the_mean_size": 6.5, "mean_absolute_difference_in_changes_between_members_as_percent_of_their_mean_size": 2.5}, "PBE0-D3(BJ) against ωB97M-V": {"on_each_member's_sign": {"agree": 10, "disagree": 0, "too_close_to_tell": 1}, "on_each_pair's_order": {"agree": 53, "disagree": 0, "too_close_to_tell": 2}, "mean_difference": 0.318, "mean_absolute_difference_as_percent_of_the_mean_size": 4.0, "mean_absolute_difference_in_changes_between_members_as_percent_of_their_mean_size": 4.4}, "r²SCAN-D4 against ωB97M-V": {"on_each_member's_sign": {"agree": 10, "disagree": 0, "too_close_to_tell": 1}, "on_each_pair's_order": {"agree": 52, "disagree": 0, "too_close_to_tell": 3}, "mean_difference": 2.15, "mean_absolute_difference_as_percent_of_the_mean_size": 9.4, "mean_absolute_difference_in_changes_between_members_as_percent_of_their_mean_size": 10.0}}}, {"quantity": "the enthalpy of the fastest path's highest saddle over the free reactants at 298 K, in kJ/mol", "methods_and_checks": ["Single points in def2-TZVPD in PySCF, on ωB97X-D3(BJ) structures (or in a few cases ωB97X-V's) that the learned potential OrbMol-v2 proposed, with harmonic thermal terms. Each is one reaction of free molecules in the gas, which was listed by rule, and the pair may react faster in another way. Against measurements on small molecules, ωB97M-V missed three of our five marks. Its reaction enthalpies are off by 7 kJ/mol on average (8%) in 27 cases with no transition metal, which passed, and by 20 (24%) in 14 with one, which missed. Its 16 rates of abstraction are off threefold on average, which passed. Its 12 other rates are off twentyfold, and their changes between like cases by 106%, which missed. The worst are its only two of transition metals: Ti(NMe2)4 with NH3 is ten million times too slow, for no known reason, and Fe(CO)4 with H2, which changes spin, 20,000 times too fast. Its 20 activation energies are off by 7 kJ/mol (42%), which missed. In that order CCSD(T), which lacks that Ti case, is off by 6%, 16%, elevenfold, eightfold and 21%. Four more cases have no calculated rate. Nearly all the rates are of silanes and germanes, and none is of Mo, W, Ru, Rh or Ir, nor of an exchange between centres, a silylation, an addition to an oxo or a transfer of O."], "members": [{"member": "IrF6 + In(CH3)3 → Ir(CH3)F5 + In(CH3)2F (IrF6 as a quartet) (Ir(CH3)F5 as a quartet)", "note": "Its own record has doubts.", "ωB97M-V": -126.5, "PW6B95-D3(BJ)": -116.0, "PBE0-D3(BJ)": -90.1, "r²SCAN-D4": -82.0}, {"member": "MoF6 + In(CH3)3 → Mo(CH3)F5 + In(CH3)2F", "note": "Its own record has doubts.", "ωB97M-V": 31.1, "PW6B95-D3(BJ)": 18.6, "PBE0-D3(BJ)": 29.9, "r²SCAN-D4": 14.8}, {"member": "NbF5 + In(CH3)3 → Nb(CH3)F4 + In(CH3)2F", "note": "Its own record has doubts.", "ωB97M-V": -52.6, "PW6B95-D3(BJ)": -54.5, "PBE0-D3(BJ)": -40.7, "r²SCAN-D4": -50.9}, {"member": "TaF5 + In(CH3)3 → Ta(CH3)F4 + In(CH3)2F", "note": "Its own record has doubts.", "ωB97M-V": -61.4, "PW6B95-D3(BJ)": -61.6, "PBE0-D3(BJ)": -47.9, "r²SCAN-D4": -58.6}, {"member": "TiF4 + In(CH3)3 → Ti(CH3)F3 + In(CH3)2F", "note": "Its own record has doubts.", "ωB97M-V": -0.1, "PW6B95-D3(BJ)": -1.5, "PBE0-D3(BJ)": 4.2, "r²SCAN-D4": -8.9}, {"member": "WF6 + In(CH3)3 → W(CH3)F5 + In(CH3)2F", "ωB97M-V": 52.0, "PW6B95-D3(BJ)": 44.7, "PBE0-D3(BJ)": 53.9, "r²SCAN-D4": 40.2}, {"member": "WOF4 + In(CH3)3 → WO(CH3)F3 + In(CH3)2F", "ωB97M-V": 9.4, "PW6B95-D3(BJ)": 4.3, "PBE0-D3(BJ)": 14.5, "r²SCAN-D4": 10.1}], "agreement": {"margin": 4.0, "all methods": {"on_each_member's_sign": {"agree": 6, "disagree": 1}, "on_each_pair's_order": {"agree": 21, "disagree": 0}}, "PW6B95-D3(BJ) against ωB97M-V": {"on_each_member's_sign": {"agree": 6, "disagree": 0, "too_close_to_tell": 1}, "on_each_pair's_order": {"agree": 21, "disagree": 0}, "mean_difference": -2.56, "mean_absolute_difference_as_percent_of_the_mean_size": 11.7, "mean_absolute_difference_in_changes_between_members_as_percent_of_their_mean_size": 11.1}, "PBE0-D3(BJ) against ωB97M-V": {"on_each_member's_sign": {"agree": 6, "disagree": 0, "too_close_to_tell": 1}, "on_each_pair's_order": {"agree": 21, "disagree": 0}, "mean_difference": 10.3, "mean_absolute_difference_as_percent_of_the_mean_size": 22.3, "mean_absolute_difference_in_changes_between_members_as_percent_of_their_mean_size": 18.4}, "r²SCAN-D4 against ωB97M-V": {"on_each_member's_sign": {"agree": 6, "disagree": 0, "too_close_to_tell": 1}, "on_each_pair's_order": {"agree": 21, "disagree": 0}, "mean_difference": 1.83, "mean_absolute_difference_as_percent_of_the_mean_size": 26.0, "mean_absolute_difference_in_changes_between_members_as_percent_of_their_mean_size": 28.4}}}]}